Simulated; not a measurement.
{"formula": "HfO(SO4)", "space_group": "Pnma", "property": "orbital make-up of the electronic states", "method": {"name": "r²SCAN, with Löwdin's projections of the states", "program": "our DFT code", "known_error": "In our tests on 61 crystals, our DFT code and VASP agreed within 0.05 eV on a centre and 1 point on a share nine times in ten, but another choice of orbitals often changes a share by 10 to 60% of itself, and typically moves a centre by 0.1 eV, or by 0.3 for an early metal's d and 0.7 for a metal's p."}, "notes": ["Our DFT code projects the states on free atoms' orbitals, made orthogonal by Löwdin's method, and our own script averages over energy, so counts and shares are approximate.", "A shell's centre is the mean energy of the middle 80% of its filled states, over all its element's atoms, and its marks are the means around their 10% and 90% points. Its count includes its share of the bonds, so a formally empty shell has one too.", "What a shell has below the lowest energy that is counted, as in the 2s bands of N, O and F, is left out, so its count can be short.", "Energies are from the valence-band top, and states are counted down to −12 eV. A shell may have gaps between its marks, so its centre is a mean and needn't be a level. Weight in a distant band can pull a mark far out, and the centre too.", "The shares of the highest filled and the lowest empty state are means over any states that are degenerate with them. Those within 0.3 eV can differ, since a flatter band nearby can outweigh that state.", "The rest of the states lies in shells that aren't named, such as most elements' outer s, or in no orbital, as between the atoms. Most metals' empty p shells aren't projected on, so their neighbours' counts and shares take in part of that weight.", "These states are calculated without spin–orbit coupling, which would split Hf 5d.", "The remaining notes are on the crystal's structure and ground state.", "The gap in r²SCAN is typically 20 to 30% too narrow, by our tests."], "structure": {"cell": {"a": 11.591, "b": 5.527, "c": 6.923}, "sites": [["Hf", "4c", 0.0606, 0.25, 0.1619], ["S", "4c", 0.3461, 0.25, 0.9737], ["O", "4a", 0, 0, 0], ["O", "4c", 0.2247, 0.25, 0.037], ["O", "4c", 0.4191, 0.25, 0.1483], ["O", "8d", 0.1323, 0.5304, 0.3617]], "relaxed_in": "r²SCAN", "starting_structure": "a guess, made by putting other elements into another crystal's structure, and relaxing or resizing it with learned potentials"}, "values": {"filled_shells": {"Hf 5d": {"electrons_per_atom": 1.7, "centre_eV": -3.81, "lower_mark_eV": -8.6, "upper_mark_eV": -1.6}, "S 3p": {"electrons_per_atom": 1.2, "centre_eV": -7.29, "lower_mark_eV": -8.2, "upper_mark_eV": -3.9}, "O 2p": {"electrons_per_atom": 4.9, "centre_eV": -3.46, "lower_mark_eV": -8.0, "upper_mark_eV": -1.1}}, "shares_within_0.3_eV_of_the_valence_band_top_percent": {"O 2p": 97, "Hf 5d": 1, "the rest": 1}, "shares_within_0.3_eV_of_the_conduction_band_bottom_percent": {"Hf 5d": 87, "S 3p": 5, "O 2p": 4, "the rest": 5}, "shares_of_the_highest_filled_state_percent": {"O 2p": 99, "the rest": 1}, "shares_of_the_lowest_empty_state_percent": {"Hf 5d": 87, "S 3p": 6, "O 2p": 2, "the rest": 5}}, "ground_state": {"method": "r²SCAN", "program": "our DFT code", "energy_above_hull_meV_per_atom": 8, "magnetic_order": "none"}, "run_times": {"this_property": ["Our DFT code, r²SCAN single point with density of states (28 atoms, 60 k-points, 400-point k-mesh for the density of states): 55 s on 16 vCPUs (AMD EPYC)."]}}